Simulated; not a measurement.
{"property": "segregation of a dopant, solute or vacancy to a planar fault", "host": "GaAs", "host_structure": "zinc-blende", "fault": "coherent twin boundary on (1 1 1)", "guest": "Al on a site of Ga, neutral", "series": ["Guests on sites of Ga at the coherent twin boundary on (1 1 1) in zinc-blende GaAs"], "definition": "A segregation energy is that of the cell with the guest at a site, less that with it at the reference, 7.8 Å from the fault's middle. A negative one means that the fault binds the guest. The twin is a rotated one, which keeps the crystal's polarity. The record is for this charge alone, which needn't be the stable one.", "method": "r²SCAN in VASP 6.6.1, with plane waves and PAW, in a fixed periodic cell of 240 sites, in which the faults lie 16 Å apart and the guest 13.9 Å from its images. The learned potential PET-MAD, which knows no charge, relaxed 20 starts, with the guest or its neighbours pushed off each site. r²SCAN relaxed every atom, from each ideal site, shaken and without symmetry. It took the PAW files As, Ga and Al, and our own optimiser moved the atoms. Any Bader charges are critic2's, on VASP's grid, and any moments are within the PAW spheres. The plane waves had a cutoff of 350 eV, with Gaussian smearing of 0.01 eV, and energies are taken to zero width. The k-mesh was 2×2×1, shifted off Γ. Each final structure was run with and without spin, unless it had closed shells and a gap of over 0.4 eV, and the lower state kept. HSE06 and PBEsol repeated the main sites as single points on r²SCAN's structures, at 350 and 350 eV. The structures were scaled by 1.002 for PBEsol, which brings the pure host to that functional's own volume. HSE06 began from r²SCAN's spin, at the one k-point (¼, ¼, ¼) and with a coarser grid for the orbitals, and its energies add r²SCAN's change from those to its own mesh and grid. There is no spin–orbit coupling, and no vibration or temperature. Neighbours are listed out to 3.00 Å, or to 1.22 times the nearest one's distance if that is more. The clean fault's and the perfect crystal's values are from smaller cells, with their own meshes and cutoffs.", "known_errors": "No segregation energy has been checked against a measurement. Wider or longer cells moved ten guests' energies by 0.003 eV (3%) on average, and at most by 0.019. A search with about three times the starts, and harder shakes, changed one of 32 cases drawn at random by over 0.01 eV: an interstitial H, by 0.08. None of those guests had a lone pair. Any checks and tests that are quoted were made in another program, our DFT code, on like cells. On 33 cases in semiconductors, the two programs' segregation energies differed on average by 0.005 eV (2%) in r²SCAN and 0.004 (2%) in HSE06, and at most by 0.04 of 1.5 eV.", "segregation_energy_on_the_site_nearest_the_fault's_middle_eV": {"r2SCAN": -0.002, "HSE06": -0.001, "PBEsol": -0.002}, "agreement": "Every method is within 0.01 of zero.", "lowest_site_near_the_fault": {"height_ang": 2.05, "segregation_energy_eV": {"r2SCAN": -0.009, "HSE06": -0.009, "PBEsol": -0.01}}, "sites": [{"height_ang": -1.23, "segregation_energy_eV": {"r2SCAN": -0.002, "HSE06": -0.001, "PBEsol": -0.002}, "r2SCAN": {"without_the_guest": {"stacking": "hexagonal", "neighbours_ang": "3 As at 2.458, 1 As at 2.469"}, "neighbours_ang": "3 As at 2.455, 1 As at 2.464", "move_off_the_site_ang": 0.0, "bader_charge_e": 2.0, "gap_on_a_mesh_that_misses_the_band_edges_eV": 1.79}}, {"height_ang": 2.05, "segregation_energy_eV": {"r2SCAN": -0.009, "HSE06": -0.009, "PBEsol": -0.01}, "r2SCAN": {"without_the_guest": {"stacking": "cubic", "neighbours_ang": "4 As at 2.455"}, "neighbours_ang": "4 As at 2.454", "move_off_the_site_ang": 0.01, "bader_charge_e": 2.0, "gap_on_a_mesh_that_misses_the_band_edges_eV": 1.79}}, {"height_ang": -4.51, "segregation_energy_eV": {"r2SCAN": -0.002}, "r2SCAN": {"without_the_guest": {"stacking": "cubic", "neighbours_ang": "4 As at 2.456"}, "neighbours_ang": "4 As at 2.453", "move_off_the_site_ang": 0.0, "bader_charge_e": 2.0, "gap_on_a_mesh_that_misses_the_band_edges_eV": 1.79}}, {"height_ang": 5.33, "segregation_energy_eV": {"r2SCAN": 0.0}, "r2SCAN": {"without_the_guest": {"stacking": "cubic", "neighbours_ang": "4 As at 2.456"}, "neighbours_ang": "4 As at 2.453", "move_off_the_site_ang": 0.0, "bader_charge_e": 2.0, "gap_on_a_mesh_that_misses_the_band_edges_eV": 1.79}}, {"height_ang": -7.79, "role": "the reference", "stands_at_eV": 0.0, "r2SCAN": {"without_the_guest": {"stacking": "cubic", "neighbours_ang": "4 As at 2.456"}, "neighbours_ang": "4 As at 2.454", "move_off_the_site_ang": 0.0, "bader_charge_e": 2.0, "gap_on_a_mesh_that_misses_the_band_edges_eV": 1.79}}], "change_in_the_fault's_energy_for_each_percent_of_those_sites_mJ_per_m2": {"about": "It's an estimate for dilute guests spread at random, with no segregation. One part sums the energies on the 3 atomic planes of Ga nearest the fault, and is uncertain by about 0.2, from the reference alone. The other is from the fault's own stress, as each per cent changes the lattice by +0.001%, taken as alike along all axes.", "r2SCAN": -0.1, "its_parts": {"from_the_sites": -0.1, "from_the_lattice": 0.0}}, "relaxation_volume_at_the_reference_from_the_cell's_pressure_r2SCAN_ang3": 0.2, "clean_fault_r2SCAN": {"energy_mJ_per_m2": 24.1, "expansion_along_the_normal_ang": 0.014, "volume_for_each_site_ang3": 22.83}, "perfect_crystal_r2SCAN": {"space_group": "F-43m (216)", "unstrained_cell_to_which_the_indices_refer": {"a_ang": 5.672, "b_ang": 5.672, "c_ang": 5.672, "alpha": 90.0, "beta": 90.0, "gamma": 90.0}, "bulk_modulus_at_fixed_shape_and_sites_GPa": 74, "unstrained_gap_on_its_own_denser_mesh_eV": 0.98}, "structures_r2SCAN": {"about": "The atoms are those nearest the guest, in Å from it, with z along the fault's normal.", "cell_ang": [[12.032, -6.947, 0.0], [0.0, 13.893, 0.0], [0.0, 0.0, 32.775]], "at_a_height_of_-1.23_ang": ["Al 0.000 0.000 0.000", "As 2.001 1.157 -0.826", "As -0.002 -2.312 -0.826", "As -2.003 1.156 -0.825", "As 0.000 -0.002 2.464", "Ga 4.010 0.002 -0.004", "Ga 2.003 -3.475 -0.005", "Ga 2.007 3.474 -0.005", "Ga -2.006 -3.475 -0.004", "Ga -4.013 0.002 -0.005", "Ga -2.008 3.474 -0.004", "Ga 2.004 1.161 -3.282", "Ga -0.003 -2.316 -3.281", "Ga -2.010 1.160 -3.280", "Ga 2.006 1.156 3.289", "Ga -2.005 1.155 3.289", "Ga -0.001 -2.318 3.288"], "at_the_reference": ["Al 0.000 0.000 0.000", "As -0.001 -0.001 2.453", "As 2.003 1.157 -0.818", "As -0.001 -2.313 -0.818", "As -2.004 1.157 -0.818", "Ga 2.004 -1.158 3.275", "Ga -0.001 2.314 3.276", "Ga 4.011 0.001 -0.001", "Ga -2.005 -1.158 3.276", "Ga -0.002 -2.316 -3.275", "Ga 2.004 -3.475 -0.002", "Ga 2.005 1.159 -3.275", "Ga 2.007 3.474 -0.001", "Ga -2.006 -3.475 -0.001", "Ga -4.013 0.002 -0.002", "Ga -2.009 1.159 -3.274", "Ga -2.008 3.475 -0.002"]}, "run_times": ["r²SCAN relaxation of the perfect crystal, in VASP (2 atoms): 119 s on 16 vCPUs (AMD EPYC).", "r²SCAN relaxation of a fault, with single points of it and of the perfect crystal, in VASP (20 atoms): 1,407 s on 32 vCPUs (AMD EPYC).", "a search of a guest's sites and forms on the learned potential PET-MAD (240 atoms): 100 s on 16 vCPUs (AMD EPYC).", "r²SCAN runs of the wide cell without a guest, in VASP, 2 runs (240 atoms): 744 to 3,618 s each on 32 vCPUs (AMD EPYC).", "r²SCAN relaxation and single point of a guest at one site, in VASP, 5 runs (240 atoms): 1,689 to 3,419 s each on 32 vCPUs (AMD EPYC).", "HSE06 single points on r²SCAN's structures, in VASP, 3 runs (240 atoms): 5,569 to 6,959 s each on 32 vCPUs (AMD EPYC).", "PBEsol search for the perfect crystal's volume, in VASP (2 atoms): 22 s on 16 vCPUs (Intel Xeon).", "PBEsol single points on r²SCAN's structures, in VASP, 3 runs (240 atoms): 320 to 478 s each on 32 vCPUs (AMD EPYC)."]}